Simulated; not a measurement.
{"property": "ideal shear strength", "host": "IrSi", "host_structure": "MnP-type", "load": "shear on (1 0 0) along [0 1 0]", "series": ["Ideal strengths of MnP-type IrSi", "The ideal strength of MnP-type crystals in shear on (1 0 0) along [0 1 0]"], "definition": "The crystal's (1 0 0) planes, whose normal is z, are sheared evenly towards [0 1 0], which is x, with its atoms and the other five stresses relaxed. The ideal strength is the first peak of the true stress against the engineering strain, along a path that keeps the cell's periodicity and the symmetry that the load leaves. It is an upper bound for a crystal with no defects, and real ones usually fail far below it.", "method": "r²SCAN, PBEsol and RPBE each relaxed the crystal and followed its own path, in VASP 6.6.1 (a patched build), in a cell of 8 atoms with 864 k-points and Methfessel–Paxton smearing of 0.2 eV. All values are from plane waves to 600 eV and the PAW datasets Ir_sv_GW and Si. Stresses were corrected for the basis's Pulay stress. An optimiser of ours relaxed whatever the load's symmetry leaves free, until what was left should change the stress by about 1% or 0.02 GPa, though a point, even the peak, can be some 6% high where the crystal is about to give way. The highest point was then nudged, within that symmetry, and relaxed again more tightly. A fall of under 2% or 0.12 GPa isn't counted as a peak. The peak is the highest calculated point, so its strain can be off by half a step, and its stress can be about 2% low. The runs had no spin, and at the highest stress a start from parallel moments found no lower state. r²SCAN's path was tested near its highest stress, and further back if it was unstable there. The test took the phonons by finite displacements (Phonopy), at the 2 wavevectors of a supercell of 16 atoms with 192 k-points, and long waves in every direction from the elastic constants under that stress. It misses instabilities at other wavevectors, and any that has healed by that strain. Wavevectors are in the conventional cell's reciprocal vectors. There is no spin–orbit coupling, zero-point motion or temperature.", "known_errors": "On the cases calculated so far, the main method missed its check against published measurements, most of them taken from abstracts or at second hand: a crystal's lowest limit in shear differed from the stress at an indenter's first pop-in by 38% (1.9 GPa) at the median of 22 crystals, and was the higher in 12, and the order was right in 83% of the pairs whose measurements differ by over 30%. In a sample of cases, a finer k-mesh with less smearing moved most peaks by under 1%, but several metals' by up to 7%. Where a curve pauses, the mesh can also decide whether that pause counts as the first peak, and so change the value severalfold. Single points in a second code, our DFT code, on the same structures gave most peak stresses within 2%, and all over 1 GPa within 6%. A metal's first slope is less certain than its peak. ", "peak_stress_GPa": {"r2SCAN": 8.49, "PBEsol": 11.2, "RPBE": 8.07}, "agreement": "The methods span 3.13 GPa, or 34% of their mean size.", "strain_at_the_peak_percent": {"r2SCAN": 14.0, "PBEsol": 21.0, "RPBE": 17.5}, "how_the_path_ends": {"r2SCAN, PBEsol and RPBE": "The stress passes through a smooth peak."}, "earlier_instability": "In r²SCAN no tested phonon or long wave is clearly unstable at a strain of 12.2%, where the stress is 98% of its highest.", "peak_stress_over_modulus_under_this_load_r2SCAN": 0.082, "unstrained_crystal": {"space_group": "Pnma (62)", "conventional_cell_to_which_the_indices_refer": {"r2SCAN": {"a_ang": 5.541, "b_ang": 3.25, "c_ang": 6.27}, "PBEsol": {"a_ang": 5.533, "b_ang": 3.225, "c_ang": 6.274}, "RPBE": {"a_ang": 5.593, "b_ang": 3.288, "c_ang": 6.333}}, "modulus_under_this_load_from_the_elastic_constants_r2SCAN_GPa": 103, "the_same_from_a_parabola_through_the_path's_first_three_points_r2SCAN_GPa": 105, "structure_r2SCAN": {"cell_ang": [[0.0, 0.0, 5.541], [3.25, 0.0, 0.0], [0.0, 6.27, 0.0]], "atoms_ang": ["Ir 0.813 1.288 0.008", "Ir 2.438 4.423 2.762", "Ir 2.438 4.983 5.533", "Ir 0.813 1.847 2.779", "Si 0.813 3.531 1.006", "Si 2.438 0.396 1.765", "Si 2.438 2.740 4.535", "Si 0.813 5.875 3.776"]}}, "path_r2SCAN": {"columns": ["strain_percent", "stress_GPa", "energy_meV_per_atom", "volume_change_percent", "strain_along_z_percent", "the_Ir–Si_bond_that_stretches_most_ang"], "rows": ["0.0 | 0.0 | 0.0 | 0.0 | 0.0 | 2.554", "1.4 | 1.44 | 0.9 | 0.0 | 0.0 | 2.576", "3.5 | 3.5 | 5.5 | 0.1 | 0.1 | 2.616", "7.0 | 6.3 | 20.9 | 0.4 | 0.3 | 2.699", "10.5 | 7.94 | 43.2 | 1.0 | 0.6 | 2.804", "12.2 | 8.35 | 55.5 | 1.4 | 0.7 | 2.863", "14.0 | 8.49 | 68.1 | 1.9 | 0.7 | 2.924", "17.5 | 8.18 | 91.2 | 3.4 | 0.4 | 3.055"]}, "tests_of_stability_r2SCAN": {"columns": ["strain_percent", "lowest_phonon", "stiffness_of_the_softest_long_wave_GPa"], "rows": ["12.2 | 1.79 THz at q = (0.5, 0.5, 0.5) | 9.3"]}, "path_PBEsol_strain_percent_and_stress_GPa": "0.0 0.0; 1.4 1.55; 3.5 3.78; 7.0 6.93; 10.5 8.98; 14.0 10.1; 17.5 10.8; 21.0 11.2; 24.5 11.2; 28.0 9.9", "path_RPBE_strain_percent_and_stress_GPa": "0.0 0.0; 1.4 1.27; 3.5 3.09; 7.0 5.55; 10.5 7.01; 14.0 7.71; 17.5 8.07; 21.0 8.01; 24.5 7.85", "at_the_highest_stress_r2SCAN": {"space_group": "P2_1/c (14)", "stresses_xx_yy_zz_yz_xz_xy_GPa_tension_positive": [0.0, 0.0, 0.0, 0.0, 8.49, 0.0], "bonds_in_the_cell_with_their_lengths_unstrained_and_here_ang": ["4 Ir–Si: 2.55 to 2.92", "2 Si–Si: 2.70 to 2.76", "4 Ir–Ir: 2.83 to 2.87", "4 Ir–Si: 2.45 to 2.47", "4 Ir–Si: 2.44 to 2.42", "4 Ir–Si: 2.40 to 2.38", "4 Ir–Si: 2.40 to 2.37", "4 Ir–Si: 2.55 to 2.45", "2 Si–Si: 2.70 to 2.57"], "structure": {"cell_ang": [[0.776, 0.0, 5.581], [3.278, 0.0, 0.0], [0.0, 6.29, 0.0]], "atoms_ang": ["Ir 0.743 1.301 -0.081", "Ir 2.923 4.447 2.872", "Ir 3.311 4.989 5.663", "Ir 1.131 1.844 2.709", "Si 0.895 3.522 0.979", "Si 2.771 0.377 1.812", "Si 3.159 2.768 4.602", "Si 1.283 5.913 3.770"]}}, "run_times": ["r²SCAN relaxation of the crystal, in VASP (8 atoms): 1,278 s on 32 vCPUs (AMD EPYC).", "r²SCAN relaxations along the path, in VASP, 2 runs (8 atoms): 1,399 to 1,579 s each on 32 vCPUs (AMD EPYC).", "r²SCAN single point at the peak, and a trial of moments, in VASP (8 atoms): 490 s on 32 vCPUs (AMD EPYC).", "r²SCAN phonons and stiffness of the unstrained crystal, in VASP (32 atoms): 8,382 s on 32 vCPUs (AMD EPYC).", "r²SCAN phonons and stiffness of the strained crystal, in VASP (16 atoms): 7,137 s on 32 vCPUs (AMD EPYC).", "PBEsol relaxation of the crystal, in VASP (8 atoms): 227 s on 32 vCPUs (AMD EPYC).", "PBEsol relaxations along the path, in VASP (8 atoms): 1,229 s on 32 vCPUs (AMD EPYC).", "RPBE relaxation of the crystal, in VASP (8 atoms): 196 s on 32 vCPUs (AMD EPYC).", "RPBE relaxations along the path, in VASP (8 atoms): 1,048 s on 32 vCPUs (AMD EPYC)."]}